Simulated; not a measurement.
{"subject": "a clean grain boundary", "material": "MoP (WC type)", "boundary": "(31-44) twin boundary", "method": "Plane-wave PAW DFT in our DFT code, at 0 K, without vibrations or spin–orbit coupling. The cell is a periodic bicrystal of 88 atoms, with two equivalent boundaries about 13 Å apart. r²SCAN relaxed its atoms (to 0.01 eV/Å, from a shaken start in place of the program's test for saddles) and its third vector, with the other two held at r²SCAN's bulk lattice. The boundary's energy is the bicrystal's excess over the perfect crystal, on the same k-points in the plane. The work of separation is the energy to part one boundary into two faces in the same repeat, so it has no plastic work and no larger reconstruction. The faces are as the cut leaves them, and may keep part of the boundary. r²SCAN relaxed the faces on a coarser mesh, and their energy is on the bicrystal's. The values in PBEsol and RPBE are single points on r²SCAN's structures, scaled evenly to each method's own bulk volume. The bicrystal's mesh has 64 k-points, a Gaussian smearing of 0.15 eV is extrapolated to none, and the smooth cutoff's middle is 450 eV in r²SCAN, 450 eV in PBEsol and 450 eV in RPBE. The search for lower electronic states was on for these energies.", "search": "Potentials only proposed the structures. 451 trials, many with annealing, varied the grains' slide and the boundary's number of atoms, in repeats of up to 2 coincidence cells, at the crystal's own composition. Most ran on the learned potential NEP89, and the learned potential PET-MAD ranked the best. The first two searches, which were independent, ended on the same energy. r²SCAN relaxed 4 candidates, and this is the lowest that ended soundly, or the simplest within 0.003 J/m² plus 0.7% of it. The cut is the weakest that the potential found among 79 flat and wavy ones, with the two weakest compared in r²SCAN.", "lab_check": "Our energies of conducting compounds' boundaries have no lab check, as we found no usable measurement.", "our_tests": "These are of samples from all our crystals. Of 62 boundaries searched again, about three times as long and from other seeds, 4 fell by 3 to 5% in energy and no other by over 1%. In 30, grains 1.7 times as thick changed the energy by 1.3% on average (at most 6.5%), and the excess volume by 0.03 Å (10% of its mean). Relaxing 13 again, with no symmetry and the program's own tolerances and test for saddles, left 12 within 0.5%, while one grain of the other transformed. On six, VASP's r²SCAN was within 3% of our DFT code's in the work of separation, and in the energy within 4%, or 0.003 J/m² for a twin of 0.02.", "doubts": ["Its work of separation is an upper bound, as a larger repeat or a further search may find a weaker cut."], "geometry": {"relation": "The upper grain is the lower one turned by 180° about the boundary's normal.", "disorientation_deg": 92, "lower_grain's_directions": {"x": "[11-2-3]"}, "r²SCAN_lattice_constants_A": [3.235, 3.235, 3.181], "in_series": ["twins by 180° about the boundary's normal"]}, "boundary_energy_J_m2": {"r²SCAN": 1.652, "PBEsol": 1.631, "RPBE": 1.465}, "work_of_separation_J_m2": {"r²SCAN": 2.64, "PBEsol": 3.1, "RPBE": 2.2}, "agreement": "The methods agree on the sign of the boundary's energy, and span 11% of r²SCAN's value. The methods agree on the sign of the work of separation, and span 34% of r²SCAN's value.", "r²SCAN_plain_faces": {"about": "r²SCAN relaxed the perfect crystal's slab, 14 Å thick or more and in its smallest repeat, at the flat cut on this plane that the potential found weakest. Where the grains' planes differ, it's the mean of their two slabs. The work to those faces is the work of that cleaving less the boundary's energy.", "work_of_cleaving_the_perfect_crystal_J_m2": 4.29, "work_of_separation_to_those_faces_J_m2": 2.64}, "r²SCAN_form": {"about": "A bond joins unlike atoms within 3.07 Å, so any between like atoms go uncounted. An atom is disturbed if its nearest shells, of twelve or more atoms, lie, as a root mean square, over a tenth of the shortest bond from their places in either grain. A hole's radius is the distance from its middle to the nearest nucleus. Counts are for one boundary.", "excess_volume_A3_per_A2": 0.3, "repeat_in_coincidence_cells": 1, "repeat's_area_A2": 51.9, "the_boundary's_plane_is": "no mirror or glide plane", "disturbed_atoms_per_nm2": 30.8, "net_bonds_missing_per_nm2": 9.6, "bonds_cut_in_separation_per_nm2": 13.5, "shortest_distances_A": {"bicrystal": {"Mo–Mo": 2.89, "Mo–P": 2.34, "P–P": 2.32}, "bulk": {"Mo–Mo": 3.18, "Mo–P": 2.45, "P–P": 3.18}}, "roomiest_hole's_radius_A": {"bicrystal": 2.2, "bulk": 2.03}}, "r²SCAN_sites": {"about": "The 12 most disturbed of the boundary's unlike sites, and then the bulk's.", "columns": ["element", "height_over_the_boundary_A", "in_each_repeat", "bonds", "shortest_bond_A", "mean_bond_A", "voronoi_volume_A3", "bader_charge_e"], "rows": [["Mo", -0.54, 1, 5, 2.34, 2.42, 15.4, 0.71], ["P", -0.49, 1, 5, 2.43, 2.51, 15.8, -0.64], ["Mo", -0.96, 1, 5, 2.38, 2.44, 15.5, 0.74], ["P", 1.46, 1, 5, 2.38, 2.44, 14.8, -0.72], ["P", 0.51, 1, 6, 2.38, 2.41, 13.1, -0.81], ["Mo", 1.69, 1, 6, 2.42, 2.47, 14.8, 0.81], ["P", -0.96, 1, 6, 2.38, 2.48, 15.2, -0.89], ["Mo", -1.35, 1, 6, 2.4, 2.51, 15.5, 0.81], ["Mo", 0.67, 1, 6, 2.38, 2.47, 14.4, 0.76], ["P", 0.73, 1, 5, 2.47, 2.55, 17.3, -0.83], ["Mo", 2.2, 1, 5, 2.4, 2.44, 15.9, 0.76], ["P", 2.0, 1, 5, 2.4, 2.45, 16.1, -0.77], ["Mo", "bulk", null, 6, 2.45, 2.45, 14.4, 0.81], ["P", "bulk", null, 6, 2.45, 2.45, 14.4, -0.81]]}, "r²SCAN_other_forms": [{"repeat_in_coincidence_cells": 2, "boundary_energy_J_m2": 1.845, "excess_volume_A3_per_A2": 0.33}, {"repeat_in_coincidence_cells": 1, "boundary_energy_J_m2": 1.888, "excess_volume_A3_per_A2": 0.31}], "r²SCAN_structure": {"about": "The relaxed bicrystal, in Cartesian Å. One boundary lies at z = 12.53, and the other at about 0.", "cell": [[4.537, 0.0, 0.0], [-2.231, 11.434, 0.0], [0.0, 0.0, 25.058]], "atoms": ["P 2.33 0.23 0.51", "Mo 2.33 10.84 0.67", "P 3.37 3.24 0.73", "Mo 1.12 2.28 1.03", "P 0.00 6.24 1.46", "Mo 2.31 5.27 1.69", "P 1.19 9.15 2.00", "Mo -1.05 8.29 2.20", "P 0.04 0.75 2.64", "Mo 0.07 11.22 2.85", "P 1.14 3.66 3.06", "Mo 3.40 2.78 3.26", "P 2.37 6.67 3.68", "Mo 0.08 5.74 3.87", "P -1.06 9.63 4.28", "Mo 1.21 8.72 4.43", "P 2.34 1.19 4.81", "Mo 0.07 0.26 5.02", "P 3.46 4.14 5.31", "Mo 1.19 3.22 5.51", "P 0.10 7.10 5.91", "Mo 2.36 6.20 6.09", "P 1.25 10.08 6.50", "Mo -1.01 9.17 6.67", "P 0.10 1.62 7.04", "Mo 2.36 0.71 7.22", "P 1.24 4.58 7.55", "Mo 3.50 3.67 7.71", "P 2.40 7.56 8.14", "Mo 0.14 6.68 8.31", "P -0.98 10.53 8.73", "Mo 1.28 9.60 8.91", "P 2.39 2.10 9.21", "Mo 0.13 1.18 9.43", "P 3.52 5.06 9.70", "Mo 1.27 4.15 9.95", "P 0.15 7.97 10.42", "Mo 2.37 7.06 10.51", "P 1.37 10.98 10.96", "Mo -0.93 9.99 11.18", "Mo 2.40 1.70 11.56", "P 0.12 2.57 11.57", "Mo 3.45 4.57 11.99", "P 1.13 5.64 12.04", "P -0.02 11.21 13.04", "Mo -0.02 0.59 13.20", "P -1.06 8.19 13.26", "Mo 1.19 9.16 13.56", "P 2.31 5.19 13.99", "Mo -0.01 6.16 14.22", "P 1.12 2.28 14.53", "Mo 3.35 3.14 14.73", "P 2.27 10.68 15.16", "Mo 2.24 0.22 15.38", "P 1.17 7.78 15.59", "Mo -1.09 8.65 15.79", "P -0.06 4.76 16.21", "Mo 2.23 5.69 16.40", "P 3.37 1.81 16.81", "Mo 1.09 2.71 16.96", "P -0.04 10.25 17.34", "Mo 2.24 11.18 17.55", "P -1.16 7.29 17.84", "Mo 1.11 8.21 18.04", "P 2.21 4.33 18.44", "Mo -0.06 5.23 18.62", "P 1.05 1.36 19.03", "Mo 3.32 2.27 19.20", "P 2.21 9.82 19.56", "Mo -0.05 10.73 19.75", "P 1.07 6.85 20.08", "Mo -1.19 7.77 20.24", "P -0.09 3.87 20.67", "Mo 2.17 4.76 20.84", "P 3.28 0.90 21.26", "Mo 1.02 1.83 21.44", "P -0.08 9.34 21.74", "Mo 2.18 10.25 21.96", "P -1.21 6.37 22.23", "Mo 1.03 7.29 22.48", "P 2.16 3.46 22.95", "Mo -0.06 4.37 23.04", "P 0.94 0.45 23.49", "Mo 3.23 1.45 23.71", "Mo -0.10 9.73 24.09", "P 2.19 8.87 24.10", "Mo -1.15 6.86 24.52", "P 1.18 5.79 24.57"]}, "notes_on_the_results": {"doubts": ["In r²SCAN and RPBE the cleaved cell is spin-polarised."]}, "run_times": ["search for the boundary's low forms, on the learned potential NEP89 (in LAMMPS) and the learned potential PET-MAD, 2 runs: 325 to 331 s each on 16 vCPUs (AMD EPYC, Intel Xeon).", "r²SCAN relaxation of the bulk, in our DFT code (2 atoms): 25 s on 16 vCPUs (AMD EPYC).", "r²SCAN relaxation of one form of the boundary, with single points of it and of the perfect crystal, in our DFT code, 3 runs (88 atoms): 337 to 732 s each on 16 vCPUs (AMD EPYC, Intel Xeon).", "r²SCAN relaxation of one form of the boundary, with single points of it and of the perfect crystal, in our DFT code (172 atoms): 296 s on 32 vCPUs (AMD EPYC).", "r²SCAN single points of the bicrystal and the perfect crystal, in our DFT code (88 atoms): 949 s on 16 vCPUs (AMD EPYC).", "search for the weakest cut, on the learned potential PET-MAD (88 atoms): 118 s on 16 vCPUs (AMD EPYC).", "r²SCAN relaxation and single point of the cleaved cell, in our DFT code, 3 runs (52 to 88 atoms): 107 to 216 s each on one H100.", "PBEsol relaxation of the bulk, in our DFT code (2 atoms): 21 s on 16 vCPUs (AMD EPYC).", "PBEsol single points of the bicrystal and the perfect crystal, in our DFT code (88 atoms): 31 s on one H100.", "PBEsol single point of the cleaved cell, in our DFT code (88 atoms): 31 s on one H100.", "RPBE relaxation of the bulk, in our DFT code (2 atoms): 25 s on 16 vCPUs (AMD EPYC).", "RPBE single points of the bicrystal and the perfect crystal, in our DFT code (88 atoms): 24 s on one H100.", "RPBE single point of the cleaved cell, in our DFT code (88 atoms): 52 s on one H100.", "r²SCAN single points of the bicrystal and the perfect crystal, in our DFT code, 2 runs (88 to 172 atoms): 63 to 103 s each on one H100.", "search for the perfect crystal's weakest flat cut, on the learned potential PET-MAD (52 atoms): 55 s on 8 vCPUs (AMD EPYC)."]}